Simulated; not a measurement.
{"property": "wetting of a surface by a metal: the energies of its first pseudomorphic layers", "metal": "Os", "substrate": "Rh(110)", "series": ["Whole layers on Rh(110), by the metal", "Whole layers of Os, by the substrate"], "slab": "The slab was cut from the bulk crystal, and its lowest 3 atoms are held. Its cell has 11 atoms.", "method": "Plane-wave PAW DFT, with a dipole correction, a 18×13 k-mesh shifted off Γ and 0.15 eV of Gaussian smearing, from which the energies are extrapolated to none. r²SCAN+rVV10 (cutoff 570 eV) chose the structures. PBEsol (420 eV), rev-vdW-DF2 (420 eV) and RPBE (420 eV) relaxed those again wherever they give a value, with no wider search. Each of these has its own lattice constant. In the DFT code each final energy had a search for lower electronic states with collinear spins, which doesn't try every magnetic order. There is no spin–orbit, zero-point or thermal term, and no vibrations were calculated. The free atom is in each method's lowest state, which needn't be the real atom's.", "search": "Each layer has one atom in the face's smallest cell. It was relaxed from each deep hollow of the best stack so far. The stacks of two and three were also built whole on the clean slab, with each layer in either of its two deepest places, and relaxed. Each method then relaxed the best again from a shifted start with no symmetry, while the other places may be saddles. The buried layer began as the first, with its atom and the substrate's top one swapped. The face's smallest cell allows nothing with a longer period, such as a slightly denser or looser layer, a dislocation, a ripple, or an alloy or antiferromagnetic order within a layer, any of which could lie lower. The clean face is unreconstructed too, which favours wetting where the real one reconstructs.", "definitions": "A layer's energy is the best stack's with it less the best without it, for each atom, over the unstrained bulk metal. If the first is negative, a whole layer is lower than large islands on this bare surface, so the metal wets it in equilibrium. If it's positive, this pseudomorphic layer alone doesn't wet.", "known_errors": "This method missed our own mark against measurements. In r²SCAN+rVV10 the first layer's sign gave the observed growth in 29 of 35 pairs, and wrongly said 'wets' in 1 and 'does not wet' in 5, while guessing that metals alone are wetted gets 29. Most of the latter misses are cobalt's. Real growth needn't be in equilibrium, and no nitride or carbide was among those pairs. On twelve of their own faces, metals' layers, which should be zero, were within 0.04 eV of it (about 1% of their cohesive energies). The smallest cell can hold a layer that isn't stable. ", "doubts": ["Some of these results are doubtful; see the notes after them."], "layers'_energies_over_the_bulk_metal_eV": {"layer 1": {"r²SCAN+rVV10": 0.85, "PBEsol": 0.78, "rev-vdW-DF2": 0.76, "RPBE": 0.8}, "layer 2": {"r²SCAN+rVV10": -0.03, "PBEsol": -0.03, "rev-vdW-DF2": -0.02, "RPBE": -0.02}, "layer 3": {"r²SCAN+rVV10": 0.27, "PBEsol": 0.24, "rev-vdW-DF2": 0.24, "RPBE": 0.23}}, "agreement_on_the_sign": {"layer 1": "all 4 methods agree", "layer 2": "too close to tell, as a value is within 0.04 eV of zero", "layer 3": "all 4 methods agree"}, "first_layer's_change_of_the_surface_energy_J_per_m2": {"r²SCAN+rVV10": 1.34, "PBEsol": 1.24, "rev-vdW-DF2": 1.18, "RPBE": 1.23}, "first_layer's_binding_against_free_atoms_eV": {"r²SCAN+rVV10": 7.71, "PBEsol": 8.68, "rev-vdW-DF2": 7.95, "RPBE": 6.79}, "first_layer_buried_under_the_substrate's_top_layer_over_lying_on_it_eV": {"r²SCAN+rVV10": -0.71, "PBEsol": -0.71, "rev-vdW-DF2": -0.67, "RPBE": -0.69}, "free_atom's_unpaired_electrons": {"r²SCAN+rVV10": 4.0, "PBEsol": 4.0, "rev-vdW-DF2": 4.0, "RPBE": 4.0}, "bulk_metal_cohesive_energy_eV": {"r²SCAN+rVV10": 8.56, "PBEsol": 9.46, "rev-vdW-DF2": 8.71, "RPBE": 7.59}, "in_r²SCAN+rVV10": {"surface_cell_ang": [[2.679, 0.0], [0.0, 3.788]], "bulk_metal": "hcp, with a = 2.731 Å and c = 4.309 Å", "principal_strains_of_the_layers_percent": {"against fcc (110) at the same volume per atom": [-0.8, -0.8]}, "clean_slab": {"work_function_eV": 4.58}, "with 1 layer": {"neighbours_beneath_from_the_first_layer_up": ["5 Rh at 2.55 Å, and straight above Rh at a depth of 2.55 Å"], "bader_charges_from_the_first_layer_up_e": [0.06], "Hirshfeld_moments_from_the_first_layer_up_muB": [0.4], "top_layer's_d_band_centre_within_-10_to_8_eV_of_the_Fermi_level_eV": -1.74, "work_function_eV": 4.82, "atoms_ang": ["Rh 0.000 0.000 2.000", "Rh 1.339 1.894 3.339", "Rh 0.000 0.000 4.679", "Rh 1.339 1.894 6.027", "Rh 0.000 0.000 7.352", "Rh 1.339 1.894 8.678", "Rh 0.000 0.000 10.031", "Rh 1.339 1.894 11.386", "Rh 0.000 0.000 12.694", "Rh 1.339 1.894 14.040", "Rh 0.000 0.000 15.539", "Os 1.339 1.894 16.590"]}, "with 2 layers": {"neighbours_beneath_from_the_first_layer_up": ["4 Rh at 2.74 Å and 1 Rh at 2.79 Å, and straight above Rh at a depth of 2.79 Å", "1 Rh at 2.57 Å and 4 Os at 2.57 Å, and straight above Rh at a depth of 2.57 Å"], "bader_charges_from_the_first_layer_up_e": [0.07, -0.03], "Hirshfeld_moments_from_the_first_layer_up_muB": [0.01, -0.01], "top_layer's_d_band_centre_within_-10_to_8_eV_of_the_Fermi_level_eV": -1.7, "work_function_eV": 4.81, "atoms_ang": ["Rh 0.000 0.000 2.000", "Rh 1.339 1.894 3.339", "Rh 0.000 0.000 4.679", "Rh 1.339 1.894 6.028", "Rh 0.000 0.000 7.335", "Rh 1.340 1.894 8.690", "Rh 0.000 0.000 10.021", "Rh 1.340 1.894 11.363", "Rh 0.001 0.000 12.730", "Rh 1.340 1.894 14.047", "Rh 0.001 0.000 15.384", "Os 1.341 1.894 16.835", "Os 2.681 3.788 17.950"]}, "with 3 layers": {"neighbours_beneath_from_the_first_layer_up": ["5 Rh at 2.67 Å, and straight above Rh at a depth of 2.67 Å", "4 Os at 2.72 Å and 1 Rh at 2.74 Å, and straight above Rh at a depth of 2.74 Å", "1 Os at 2.56 Å, 2 Os at 2.58 Å and 2 Os at 2.59 Å, and straight above Os at a depth of 2.56 Å"], "bader_charges_from_the_first_layer_up_e": [0.11, 0.04, -0.06], "Hirshfeld_moments_from_the_first_layer_up_muB": [0.0, 0.0, 0.0], "top_layer's_d_band_centre_within_-10_to_8_eV_of_the_Fermi_level_eV": -1.77, "work_function_eV": 4.72, "atoms_ang": ["Rh 0.000 0.000 2.000", "Rh 1.339 1.894 3.339", "Rh 0.000 0.000 4.679", "Rh 1.339 1.894 6.033", "Rh -0.001 0.000 7.337", "Rh 1.338 1.894 8.684", "Rh -0.001 0.000 10.031", "Rh 1.338 1.894 11.352", "Rh -0.001 0.000 12.714", "Rh 1.338 1.894 14.063", "Rh -0.001 0.000 15.424", "Os 1.338 1.894 16.738", "Os 2.677 3.788 18.162", "Os 4.016 5.682 19.302"]}, "with the buried layer": {"top_atoms_ang": ["Rh 0.000 0.000 12.702", "Rh 1.339 1.894 14.088", "Os 0.000 0.000 15.383", "Rh 1.339 1.894 16.632"]}}, "notes_on_the_results": {"doubts": ["The clean slab is magnetic in r²SCAN+rVV10, which may be an artefact, and the energies there include whatever of that magnetism the metal quenches."]}, "run_times": ["r²SCAN+rVV10 relaxation of a bulk metal in the DFT code, 2 runs (1 to 2 atoms): 9 to 18 s each on 8 vCPUs (AMD EPYC).", "r²SCAN+rVV10 relaxation of a clean slab (11 atoms): 296 s on 16 vCPUs (AMD EPYC).", "r²SCAN+rVV10 relaxation of whole layers, with the search for lower states, in the DFT code, 16 runs (12 to 14 atoms): 388 to 2,674 s each on 8 vCPUs (AMD EPYC, AMD EPYC 9755, Intel Xeon).", "r²SCAN+rVV10 relaxation of whole layers from a shifted start, with no symmetry, in the DFT code, 4 runs (12 to 14 atoms): 256 to 329 s each on 8 vCPUs (AMD EPYC).", "PBEsol relaxation of a bulk metal in the DFT code, 2 runs (1 to 2 atoms): 8 to 9 s each on 8 vCPUs (AMD EPYC).", "PBEsol relaxation of a clean slab (11 atoms): 32 s on 16 vCPUs (AMD EPYC).", "PBEsol relaxation of whole layers, with the search for lower states, in the DFT code, 4 runs (12 to 14 atoms): 113 to 192 s each on 8 vCPUs (AMD EPYC).", "PBEsol relaxation of whole layers from a shifted start, with no symmetry, in the DFT code, 4 runs (12 to 14 atoms): 61 to 149 s each on 8 vCPUs (AMD EPYC).", "rev-vdW-DF2 relaxation of a bulk metal in the DFT code, 2 runs (1 to 2 atoms): 8 to 17 s each on 8 vCPUs (AMD EPYC).", "rev-vdW-DF2 relaxation of a clean slab (11 atoms): 38 s on 16 vCPUs (AMD EPYC).", "rev-vdW-DF2 relaxation of whole layers, with the search for lower states, in the DFT code, 4 runs (12 to 14 atoms): 114 to 231 s each on 8 vCPUs (AMD EPYC).", "rev-vdW-DF2 relaxation of whole layers from a shifted start, with no symmetry, in the DFT code, 4 runs (12 to 14 atoms): 85 to 128 s each on 8 vCPUs (AMD EPYC).", "RPBE relaxation of a bulk metal in the DFT code, 2 runs (1 to 2 atoms): 8 to 9 s each on 8 vCPUs (AMD EPYC).", "RPBE relaxation of a clean slab (11 atoms): 40 s on 16 vCPUs (AMD EPYC).", "RPBE relaxation of whole layers, with the search for lower states, in the DFT code, 4 runs (12 to 14 atoms): 116 to 287 s each on 8 vCPUs (AMD EPYC).", "RPBE relaxation of whole layers from a shifted start, with no symmetry, in the DFT code, 4 runs (12 to 14 atoms): 63 to 119 s each on 8 vCPUs (AMD EPYC).", "r²SCAN+rVV10 single point of a clean slab, with the search for lower states, in the DFT code (11 atoms): 294 s on 16 vCPUs (AMD EPYC).", "r²SCAN+rVV10 states of a free atom in the DFT code (1 atoms): 363 s on 8 vCPUs (AMD EPYC).", "PBEsol single point of a clean slab, with the search for lower states, in the DFT code (11 atoms): 56 s on 16 vCPUs (AMD EPYC).", "PBEsol states of a free atom in the DFT code (1 atoms): 23 s on 8 vCPUs (AMD EPYC).", "rev-vdW-DF2 single point of a clean slab, with the search for lower states, in the DFT code (11 atoms): 64 s on 16 vCPUs (AMD EPYC).", "rev-vdW-DF2 states of a free atom in the DFT code (1 atoms): 43 s on 8 vCPUs (AMD EPYC).", "RPBE single point of a clean slab, with the search for lower states, in the DFT code (11 atoms): 69 s on 16 vCPUs (AMD EPYC).", "RPBE states of a free atom in the DFT code (1 atoms): 55 s on 8 vCPUs (AMD EPYC)."]}